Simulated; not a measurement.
{"material": "Fm-3m LaH₂(110) on Ia-3 Sc₂O₃(110)", "family": "metals on semiconductors and insulators", "design": {"substrate": "Sc2O3", "film": "LaH2", "fit": 1}, "method": "One abrupt interface between two stoichiometric slabs in vacuum, at 0 K, with the film strained to the substrate. Indices are on the axes of each space group's standard setting. Each crystal was relaxed beforehand in r²SCAN+rVV10 in VASP. The learned potential PET-MAD ranked its faces and endings, and with D3 chose the arrangement, and but for magnetic metals and some other magnets set the film's thinning and inner displacements and each slab's far face, which DFT holds as they are. r²SCAN+rVV10 in our DFT code (PAW, 480 eV, dipole correction) relaxed up to 6 Å on each side of the interface, and the same atoms of each slab alone, for up to three pairs of endings. The values are those of the pair with the highest work of separation less the cost of its two cuts, which is the potential's less what the bare slabs gain in DFT. Band edges are those of the unstrained bulk crystals in HSE06, plus any spin–orbit shift from r²SCAN in VASP, lined up by the atoms' potentials in each slab's middle, and followed to the interface along any field there.", "check_against_measurements": {"summary": "The barriers were compared with published measurements on 249 pairs, whatever face was measured and with a pair's two barriers related by its measured gap, and were 0.45 eV off for electrons and 0.53 for holes (root mean square), with the largest misses on wide gaps. Their differences between two substrates under one metal beat predicting none, though for electrons only narrowly without the gaps of over 5 eV, but those between two metals on one substrate didn't: they were 0.44 eV off against 0.38, though 70% of those measured at 0.2 eV or more had the right sign. The works were compared with those of 62 pairs, mostly from liquid drops on ceramics or glass and then raised by 28% (the median by which the solid metals' calculated surface energies exceed their liquids' measured surface tensions), and were 0.76 J/m² too high on average, most of all on nitrides, SiC and diamond, and their differences were worse than predicting none (1.04 against 0.54 J/m²). The dipole is unchecked. Where two metals' barriers were calculated to differ by 0.65 eV or more, the measured difference was typically a third of that, so a ranking of metals is the calculation's, and may not hold in real contacts. The 25 electron barriers that were calculated at 0.6 eV or less, with 1.5 eV or more for holes, were 0.5 eV too low on average. About a fifth of the library was added after this comparison: most of its magnets, ordered alloys and semimetals, every crystal of over 24 atoms, and those with Pr, Nd or a noble gas. Eleven electron barriers with those metals, seven of them Cr's, were then 0.77 eV off, or 0.43 without Cr on BN, which was 2.2 eV too low. Three more were stopped unfinished.", "properties": {"electron barrier": {"bar": "missed, with an error in a change of substrate of 0.63 eV, against a bar of 0.40 and 1.31 for predicting no change", "least_change_taken_as_resolved": "0.65 eV"}, "hole barrier": {"bar": "missed, with an error in a change of substrate of 0.80 eV, against a bar of 0.40 and 1.71 for predicting no change", "least_change_taken_as_resolved": "0.8 eV"}}, "failed": {"a barrier's change between two metals on one substrate": "an error of 0.44 eV, against a bar of 0.40 and 0.38 for predicting no change", "work of separation": "an error in a change of 1.04 J/m², against a bar of 0.45 and 0.54 for predicting no change"}}, "known_limit": "Against measurements of liquid metals on crystals with a gap, this method's works of separation did worse than predicting no change. They are those of ideal, clean faces, and can be many times the measured ones, above all on diamond, SiC and nitrides.", "warnings": ["Only those faces of Sc₂O₃ that have small cells were tried, so it may have one of lower energy.", "Nothing tests how far the two crystals would react in time, or whether this interface could be grown. Other faces, endings or oxygen contents can give very different values."], "substrate": {"formula": "Sc2O3", "space_group": "Ia-3", "lattice_lengths_A": [9.841, 9.841, 9.841], "face": "(110)", "cells_in_the_ending": 1, "outer_planes_before_relaxing": "Sc₃O₃, ScO₃ at 0.4 Å, ScO₃ at 1.8 Å, Sc₃O₂ at 2.1 Å", "on_the_relaxed_bare_face": "each element's outermost atom lies at a depth of 0.0 Å for O and 0.1 Å for Sc", "hse06_gap_eV": 5.69, "r2scan_rvv10_gap_without_spin_orbit_coupling_eV": 4.42, "spin_orbit_coupling_included": false, "bare_ionisation_energy_eV": 6.5, "bare_electron_affinity_eV": 0.82}, "film": {"formula": "LaH2", "space_group": "Fm-3m", "lattice_lengths_A": [5.651, 5.651, 5.651], "face": "(110)", "cells_in_the_ending": 1, "outer_planes_before_relaxing": "LaH₂, LaH₂ at 2.0 Å", "on_the_relaxed_bare_face": "each element's outermost atom lies at a depth of 0.0 Å for H and 0.2 Å for La", "note": "The lattice lengths are the unstrained crystal's, and the bare levels the strained film's.", "bare_work_function_eV": 1.76}, "fit": "6 cells of LaH₂(110) on 2 of Sc₂O₃(110), with [1-1-1] along [001], in 137.0 Å² and 348 atoms; the film is strained by +0.5% and +0.5% in the plane and +0.0% along its normal", "values": {"electron_barrier_eV": 1.04, "hole_barrier_eV": 4.65, "work_of_separation_J_per_m2": 1.21, "shortest_distance_across_A": 2.09, "interface_dipole_eV": -0.09}, "standard_errors": {"work_of_separation_J_per_m2": 0.05, "electron_barrier_eV": 0.09, "hole_barrier_eV": 0.09, "interface_dipole_eV": 0.01, "shortest_distance_across_A": 0.03}, "definitions": {"electron_barrier_eV": "The substrate's conduction edge less the Fermi level.", "hole_barrier_eV": "The Fermi level less the substrate's valence edge.", "work_of_separation_J_per_m2": "The energy to part the interface into two relaxed slabs, with the film still strained.", "shortest_distance_across_A": "The shortest distance between an atom of the substrate and one of the film.", "interface_dipole_eV": "How far joining raises the film's levels against the substrate's, from where a common vacuum level puts them.", "standard_errors": "Rough allowances for tied endings, a field in a slab, charge in r²SCAN's bands or a semimetal's gap on the k-mesh. They aren't statistical, and leave out the method's own error."}, "search": ["the learned potential PET-MAD, with D3's dispersion, relaxed 32 placings of 2 pairs of endings, and has a work of separation of 1.43 J/m² for this one", "Sc₂O₃ ends, before relaxing and in one cell of its face, in Sc₃O₃, ScO₃ at 0.4 Å, ScO₃ at 1.8 Å, Sc₃O₂ at 2.1 Å", "LaH₂ ends, before relaxing and in one cell of its face, in LaH₂, LaH₂ at 2.0 Å"], "other_endings": ["in the same DFT with Sc₂O₃ ending in ScO₃, Sc₃O₂ at 0.4 Å, O at 0.6 Å, Sc₃O₃ at 2.0 Å, which ranks 0.10 J/m² behind: electron barrier 0.86 eV, hole barrier 4.83 eV, dipole −0.06 eV and work of separation 1.11 J/m², with a bare ionisation energy of 6.65 eV for Sc₂O₃ and H–Sc nearest across (its joined cell's furthest atom, of H, moved 1.58 Å; less sure, for a rearranged joined cell)", "another pair of endings ties with the first, in this ranking or in the potential's alone, so its values could have come first"], "bonding": "shortest distance across 2.09 Å (H–Sc, the film's atom first); contacts within 1.17 times their covalent radii and 0.7 Å of both atoms' shortest: H–Sc 5.8 per nm² at 2.09–2.27 Å, La–O 6.6 per nm² at 2.38–3.11 Å", "structure": {"cell_A": [[5.682, 8.035, 0.0], [-11.364, 8.035, 0.0], [0.0, 0.0, 44.8]], "symbols": "O Sc O O Sc Sc O Sc O O Sc O O O Sc Sc O O O Sc O Sc O O Sc Sc O Sc O O Sc O O O Sc Sc O O O Sc O Sc O O Sc Sc O Sc O O Sc O O O Sc Sc O O O Sc O Sc O O Sc Sc O Sc O O Sc O O O Sc Sc O O O Sc O Sc O O Sc Sc O Sc O O Sc O O O Sc Sc O O O Sc O Sc O O Sc Sc O Sc O O Sc O O O Sc Sc O O O Sc O Sc O O Sc Sc O Sc O O Sc O O O Sc Sc O O O Sc O Sc O O Sc Sc O Sc O O Sc O O O Sc Sc O O O Sc O Sc O O Sc Sc O Sc O O Sc O O O Sc Sc O O O Sc O Sc O O Sc Sc O Sc O O Sc O O O Sc Sc O O O Sc O Sc O O Sc Sc O Sc O O Sc O O O Sc Sc O O O Sc O Sc O O Sc Sc O Sc O O Sc O O O Sc Sc O O O Sc La H H La H H La H H La H H La H H La H H La H H La H H La H H La H H La H H La H H La H H La H H La H H La H H La H H La H H La H H La H H La H H La H H La H H La H H La H H La H H La H H La H H La H H La H H La H H La H H La H H La H H La H H La H H", "substrate_atoms": 240, "positions_from_the_learned_potential_A": [[-6.3, 11.97, 6.65], [1.15, 2.23, 6.9], [-3.69, 10.0, 6.73], [2.6, 6.44, 6.86], [-7.12, 8.0, 7.08], [-1.48, 4.0, 7.07], [-8.2, 9.74, 6.88], [-6.87, 13.83, 7.24], [-1.93, 6.01, 7.23], [0.7, 4.11, 7.21], [-6.97, 10.88, 8.24], [0.42, 7.02, 8.48], [-10.43, 9.22, 8.56], [-6.14, 8.91, 8.53], [-4.07, 9.3, 8.63], [1.64, 5.3, 8.55], [4.75, 7.26, 8.79], [-4.9, 11.29, 8.84], [-7.72, 12.76, 8.78], [-1.66, 7.12, 8.88], [0.83, 4.02, 10.04], [-7.33, 8.18, 10.18], [-7.86, 10.26, 10.11], [-5.02, 13.71, 10.32], [-9.94, 10.04, 10.41], [4.25, 6.02, 10.4], [2.17, 6.35, 10.44], [-1.21, 3.86, 10.64], [-3.51, 9.82, 10.64], [-9.33, 8.02, 10.71], [1.62, 4.88, 11.86], [4.86, 7.31, 11.95], [-6.5, 8.76, 11.95], [-7.58, 12.82, 12.02], [-7.31, 10.76, 12.11], [-1.62, 6.74, 12.11], [-5.27, 11.19, 12.2], [1.9, 2.82, 12.27], [-0.41, 5.01, 12.27], [-4.46, 9.18, 12.36], [-0.67, 7.93, 13.53], [4.06, 6.17, 13.6], [1.9, 5.99, 13.6], [-0.41, 2.16, 13.78], [-1.42, 4.02, 13.85], [-7.1, 8.04, 13.85], [-5.27, 13.92, 13.92], [-9.74, 9.9, 14.1], [-7.58, 10.08, 14.1], [-5.01, 8.14, 14.17], [-1.22, 6.89, 15.34], [-5.27, 11.06, 15.42], [-7.58, 13.25, 15.43], [-0.41, 4.89, 15.5], [1.62, 5.31, 15.59], [-4.06, 9.33, 15.59], [1.9, 3.25, 15.68], [0.82, 7.31, 15.75], [-10.55, 8.76, 15.75], [-7.31, 11.19, 15.84], [3.66, 8.03, 17.01], [-4.46, 12.2, 17.08], [-2.17, 6.26, 17.08], [-7.85, 9.71, 17.25], [4.26, 6.03, 17.33], [1.42, 2.01, 17.33], [-0.67, 2.34, 17.4], [1.62, 7.89, 17.58], [2.17, 5.8, 17.58], [-6.5, 12.06, 17.65], [-4.06, 8.9, 18.82], [2.02, 3.29, 18.9], [-0.82, 4.74, 18.91], [-10.43, 8.8, 18.98], [-1.62, 6.74, 19.07], [-7.31, 10.76, 19.07], [0.41, 7.17, 19.16], [4.74, 6.84, 19.23], [-6.09, 9.03, 19.23], [1.22, 5.17, 19.32], [-6.35, 11.95, 20.49], [1.22, 2.15, 20.56], [-3.78, 10.0, 20.56], [2.43, 6.17, 20.73], [-7.1, 8.04, 20.81], [-1.42, 4.02, 20.81], [-8.11, 9.9, 20.88], [-6.9, 13.92, 21.06], [-1.9, 6.07, 21.06], [0.67, 4.12, 21.13], [-6.9, 10.91, 22.25], [0.42, 7.03, 22.41], [-10.42, 9.17, 22.42], [-6.11, 8.9, 22.48], [-4.09, 9.31, 22.46], [1.64, 5.29, 22.51], [4.75, 7.26, 22.67], [-4.86, 11.31, 22.75], [-7.7, 12.78, 22.72], [-1.61, 7.19, 22.69], [0.83, 3.98, 24.04], [-7.32, 8.15, 24.04], [-7.92, 10.22, 23.95], [-5.05, 13.67, 24.29], [-9.96, 9.99, 24.29], [4.21, 6.05, 24.32], [2.16, 6.33, 24.37], [-1.23, 3.91, 24.49], [-3.5, 9.76, 24.47], [-9.37, 7.98, 24.79], [1.71, 4.77, 25.72], [4.84, 7.36, 25.98], [-6.52, 8.79, 25.83], [-7.61, 12.75, 25.8], [-7.27, 10.79, 25.8], [-1.64, 6.83, 25.82], [-5.2, 11.01, 26.17], [-9.41, 10.65, 26.2], [-0.18, 5.46, 26.26], [-4.54, 8.96, 25.94], [-3.46, 3.94, 6.65], [-1.69, 10.27, 6.9], [-0.85, 1.97, 6.73], [-5.92, 6.44, 6.86], [1.4, 8.0, 7.08], [-4.32, 12.03, 7.07], [0.32, 9.74, 6.88], [-4.03, 5.79, 7.24], [-4.77, 14.04, 7.23], [-2.14, 12.14, 7.21], [1.55, 10.88, 8.24], [-8.11, 7.02, 8.48], [-1.91, 9.22, 8.56], [2.39, 8.91, 8.53], [-1.23, 1.27, 8.63], [-6.88, 5.3, 8.55], [-3.77, 7.26, 8.79], [-2.06, 3.25, 8.84], [-4.88, 4.73, 8.78], [-4.5, 15.15, 8.88], [-2.01, 12.05, 10.04], [1.2, 8.18, 10.18], [0.66, 10.26, 10.11], [-2.18, 5.68, 10.32], [-1.42, 10.04, 10.41], [-4.27, 6.02, 10.4], [-6.36, 6.35, 10.44], [-4.05, 11.9, 10.64], [-0.67, 1.78, 10.64], [-0.8, 8.02, 10.71], [-6.9, 4.88, 11.86], [-3.66, 7.31, 11.95], [2.02, 8.76, 11.95], [-4.74, 4.79, 12.02], [1.22, 10.76, 12.11], [-4.46, 14.78, 12.11], [-2.43, 3.15, 12.2], [-0.94, 10.85, 12.27], [-3.25, 13.05, 12.27], [-1.62, 1.15, 12.36], [-9.19, 7.93, 13.53], [-4.46, 6.17, 13.6], [-6.62, 5.99, 13.6], [-3.25, 10.19, 13.78], [-4.26, 12.05, 13.85], [1.42, 8.04, 13.85], [-2.43, 5.88, 13.92], [-1.22, 9.9, 14.1], [0.94, 10.08, 14.1], [3.51, 8.14, 14.17], [-9.74, 6.89, 15.34], [-2.43, 3.02, 15.42], [-4.74, 5.22, 15.43], [-3.25, 12.92, 15.5], [-6.9, 5.31, 15.59], [-1.22, 1.29, 15.59], [-0.94, 11.28, 15.68], [-7.7, 7.31, 15.75], [-2.02, 8.76, 15.75], [-4.46, 3.16, 15.84], [-4.86, 8.03, 17.01], [-1.62, 4.16, 17.08], [-5.01, 14.29, 17.08], [0.67, 9.71, 17.25], [-4.26, 6.03, 17.33], [-1.42, 10.04, 17.33], [-3.51, 10.37, 17.4], [-6.9, 7.89, 17.58], [-6.35, 5.8, 17.58], [-3.66, 4.02, 17.65], [-1.22, 0.86, 18.82], [-0.82, 11.33, 18.9], [-3.66, 12.78, 18.91], [-1.9, 8.8, 18.98], [-4.46, 14.78, 19.07], [1.22, 10.76, 19.07], [-8.11, 7.17, 19.16], [-3.78, 6.84, 19.23], [2.43, 9.03, 19.23], [-7.31, 5.17, 19.32], [-3.51, 3.92, 20.49], [-1.62, 10.19, 20.56], [-0.94, 1.97, 20.56], [-6.09, 6.17, 20.73], [1.42, 8.04, 20.81], [-4.26, 12.05, 20.81], [0.41, 9.9, 20.88], [-4.06, 5.88, 21.06], [-4.74, 14.1, 21.06], [-2.17, 12.15, 21.13], [1.62, 10.9, 22.24], [-8.13, 7.03, 22.43], [-1.91, 9.21, 22.37], [2.44, 8.91, 22.46], [-1.22, 1.28, 22.48], [-6.9, 5.32, 22.46], [-3.77, 7.25, 22.66], [-2.02, 3.31, 22.72], [-4.87, 4.73, 22.7], [-4.49, 15.17, 22.77], [-2.04, 12.06, 23.93], [1.26, 8.15, 24.01], [0.62, 10.23, 23.97], [-2.11, 5.74, 24.19], [-1.43, 10.06, 24.19], [-4.24, 5.96, 24.25], [-6.28, 6.38, 24.31], [-4.06, 11.85, 24.61], [-0.68, 1.83, 24.48], [-0.8, 8.11, 24.64], [-6.86, 4.9, 25.57], [-3.65, 7.13, 25.94], [2.14, 8.83, 25.76], [-4.78, 4.64, 25.8], [1.13, 10.64, 25.88], [-4.51, 14.62, 25.96], [-2.48, 3.25, 26.03], [-1.03, 10.84, 26.13], [-3.09, 13.14, 26.18], [-1.69, 1.34, 26.07], [-4.65, 13.48, 37.91], [-6.99, 14.04, 38.14], [-6.11, 11.56, 38.15], [-5.6, 10.13, 36.19], [-4.17, 12.11, 36.14], [-5.13, 14.85, 36.13], [-4.65, 13.48, 34.15], [-7.02, 14.16, 34.14], [-6.06, 11.45, 34.14], [-5.58, 10.13, 32.22], [-4.16, 12.15, 32.16], [-5.14, 14.86, 32.19], [-4.6, 13.58, 30.19], [-6.98, 14.09, 30.18], [-6.06, 11.61, 30.36], [-5.6, 10.28, 28.57], [-4.08, 11.99, 28.63], [-4.9, 14.96, 28.03], [1.03, 9.46, 37.91], [-1.3, 10.03, 38.14], [-0.43, 7.55, 38.15], [0.08, 6.11, 36.19], [1.52, 8.09, 36.14], [0.55, 10.83, 36.13], [1.03, 9.46, 34.15], [-1.34, 10.14, 34.14], [-0.38, 7.44, 34.14], [0.07, 6.1, 32.21], [1.5, 8.12, 32.13], [0.57, 10.79, 32.12], [1.06, 9.44, 30.09], [-1.3, 10.09, 30.13], [-0.42, 7.52, 30.26], [0.11, 5.98, 28.55], [1.63, 7.81, 28.43], [0.8, 10.88, 28.02], [-6.55, 6.78, 37.91], [-8.88, 7.35, 38.14], [-2.32, 12.9, 38.15], [-1.81, 11.47, 36.19], [-6.06, 5.41, 36.14], [-7.03, 8.15, 36.13], [-6.54, 6.78, 34.15], [-8.91, 7.46, 34.14], [-2.28, 12.79, 34.14], [-1.79, 11.47, 32.15], [-6.07, 5.45, 32.12], [-7.02, 8.12, 32.13], [-6.58, 6.81, 30.09], [-8.93, 7.56, 30.07], [-2.25, 12.84, 30.12], [-1.92, 11.34, 28.24], [-6.22, 5.3, 27.99], [-7.17, 8.45, 28.51], [-0.86, 2.76, 37.91], [-3.2, 3.33, 38.14], [3.36, 8.89, 38.15], [3.87, 7.45, 36.19], [-0.38, 1.39, 36.14], [-1.34, 4.13, 36.13], [-0.86, 2.76, 34.15], [-3.23, 3.44, 34.14], [3.41, 8.77, 34.14], [3.87, 7.44, 32.14], [-0.4, 1.41, 32.16], [-1.37, 4.08, 32.12], [-0.95, 2.68, 30.12], [-3.31, 3.47, 30.01], [3.42, 8.64, 30.01], [3.86, 7.04, 28.13], [-0.7, 1.28, 27.95], [-1.54, 4.32, 28.56], [-2.76, 8.12, 37.91], [-5.09, 8.69, 38.14], [-4.22, 6.21, 38.15], [-3.7, 4.77, 36.19], [-2.27, 6.75, 36.14], [-3.24, 9.49, 36.13], [-2.76, 8.12, 34.15], [-5.13, 8.8, 34.14], [-4.17, 6.1, 34.14], [-3.72, 4.77, 32.1], [-2.3, 6.78, 32.15], [-3.21, 9.45, 32.16], [-2.76, 8.12, 30.19], [-5.1, 8.73, 30.25], [-4.2, 6.12, 29.98], [-3.7, 4.98, 27.88], [-2.03, 6.79, 27.95], [-3.5, 9.39, 27.82], [-8.44, 12.14, 37.91], [0.59, 4.67, 38.14], [1.47, 2.19, 38.15], [-9.39, 8.79, 36.19], [-7.95, 10.77, 36.14], [2.44, 5.47, 36.13], [-8.44, 12.14, 34.15], [0.56, 4.78, 34.14], [-9.85, 10.11, 34.14], [-9.39, 8.81, 32.14], [-7.95, 10.78, 32.21], [2.43, 5.46, 32.21], [-8.44, 12.12, 30.27], [0.53, 4.61, 30.35], [1.44, 2.11, 30.12], [-9.36, 9.17, 28.11], [-7.74, 10.87, 28.05], [2.24, 5.25, 27.94]], "relaxed_positions_A": [[-6.3, 11.97, 6.65], [1.15, 2.23, 6.9], [-3.69, 10.0, 6.73], [2.6, 6.44, 6.86], [-7.12, 8.0, 7.08], [-1.48, 4.0, 7.07], [-8.2, 9.74, 6.88], [-6.87, 13.83, 7.24], [-1.93, 6.01, 7.23], [0.7, 4.11, 7.21], [-6.97, 10.88, 8.24], [0.42, 7.02, 8.48], [-10.43, 9.22, 8.56], [-6.14, 8.91, 8.53], [-4.07, 9.3, 8.63], [1.64, 5.3, 8.55], [4.75, 7.26, 8.79], [-4.9, 11.29, 8.84], [-7.72, 12.76, 8.78], [-1.66, 7.12, 8.88], [0.83, 4.02, 10.04], [-7.33, 8.18, 10.18], [-7.86, 10.26, 10.11], [-5.02, 13.71, 10.32], [-9.94, 10.04, 10.41], [4.25, 6.02, 10.4], [2.17, 6.35, 10.44], [-1.21, 3.86, 10.64], [-3.51, 9.82, 10.64], [-9.33, 8.02, 10.71], [1.62, 4.88, 11.86], [4.86, 7.31, 11.95], [-6.5, 8.76, 11.95], [-7.58, 12.82, 12.02], [-7.31, 10.76, 12.11], [-1.62, 6.74, 12.11], [-5.27, 11.19, 12.2], [1.9, 2.82, 12.27], [-0.41, 5.01, 12.27], [-4.46, 9.18, 12.36], [-0.67, 7.93, 13.53], [4.06, 6.17, 13.6], [1.9, 5.99, 13.6], [-0.41, 2.16, 13.78], [-1.42, 4.02, 13.85], [-7.1, 8.04, 13.85], [-5.27, 13.92, 13.92], [-9.74, 9.9, 14.1], [-7.58, 10.08, 14.1], [-5.01, 8.14, 14.17], [-1.22, 6.89, 15.34], [-5.27, 11.06, 15.42], [-7.58, 13.25, 15.43], [-0.41, 4.89, 15.5], [1.62, 5.31, 15.59], [-4.06, 9.33, 15.59], [1.9, 3.25, 15.68], [0.82, 7.31, 15.75], [-10.55, 8.76, 15.75], [-7.31, 11.19, 15.84], [3.66, 8.03, 17.01], [-4.46, 12.2, 17.08], [-2.17, 6.26, 17.08], [-7.85, 9.71, 17.25], [4.26, 6.03, 17.33], [1.42, 2.01, 17.33], [-0.67, 2.34, 17.4], [1.62, 7.89, 17.58], [2.17, 5.8, 17.58], [-6.5, 12.06, 17.65], [-4.06, 8.9, 18.82], [2.02, 3.29, 18.9], [-0.82, 4.74, 18.91], [-10.43, 8.8, 18.98], [-1.62, 6.74, 19.07], [-7.31, 10.76, 19.07], [0.41, 7.17, 19.16], [4.74, 6.84, 19.23], [-6.09, 9.03, 19.23], [1.22, 5.17, 19.32], [-6.35, 11.95, 20.49], [1.22, 2.15, 20.56], [-3.78, 10.0, 20.56], [2.43, 6.17, 20.73], [-7.1, 8.04, 20.81], [-1.42, 4.02, 20.81], [-8.11, 9.9, 20.88], [-6.9, 13.92, 21.06], [-1.9, 6.07, 21.06], [0.67, 4.12, 21.13], [-6.89, 10.92, 22.28], [0.42, 7.04, 22.38], [-10.42, 9.18, 22.38], [-6.09, 8.9, 22.43], [-4.08, 9.32, 22.51], [1.64, 5.3, 22.55], [4.75, 7.27, 22.64], [-4.85, 11.33, 22.73], [-7.71, 12.79, 22.69], [-1.62, 7.2, 22.73], [0.86, 3.98, 24.01], [-7.31, 8.16, 24.03], [-7.9, 10.22, 23.94], [-5.06, 13.69, 24.25], [-9.94, 10.0, 24.29], [4.21, 6.07, 24.35], [2.15, 6.34, 24.35], [-1.21, 3.94, 24.55], [-3.5, 9.77, 24.49], [-9.36, 7.98, 24.73], [1.71, 4.74, 25.76], [4.84, 7.35, 25.96], [-6.48, 8.78, 25.75], [-7.62, 12.72, 25.7], [-7.28, 10.76, 25.85], [-1.65, 6.84, 25.86], [-5.21, 11.02, 26.16], [-9.42, 10.65, 26.17], [-0.23, 5.4, 26.19], [-4.53, 8.96, 26.01], [-3.46, 3.94, 6.65], [-1.69, 10.27, 6.9], [-0.85, 1.97, 6.73], [-5.92, 6.44, 6.86], [1.4, 8.0, 7.08], [-4.32, 12.03, 7.07], [0.32, 9.74, 6.88], [-4.03, 5.79, 7.24], [-4.77, 14.04, 7.23], [-2.14, 12.14, 7.21], [1.55, 10.88, 8.24], [-8.11, 7.02, 8.48], [-1.91, 9.22, 8.56], [2.39, 8.91, 8.53], [-1.23, 1.27, 8.63], [-6.88, 5.3, 8.55], [-3.77, 7.26, 8.79], [-2.06, 3.25, 8.84], [-4.88, 4.73, 8.78], [-4.5, 15.15, 8.88], [-2.01, 12.05, 10.04], [1.2, 8.18, 10.18], [0.66, 10.26, 10.11], [-2.18, 5.68, 10.32], [-1.42, 10.04, 10.41], [-4.27, 6.02, 10.4], [-6.36, 6.35, 10.44], [-4.05, 11.9, 10.64], [-0.67, 1.78, 10.64], [-0.8, 8.02, 10.71], [-6.9, 4.88, 11.86], [-3.66, 7.31, 11.95], [2.02, 8.76, 11.95], [-4.74, 4.79, 12.02], [1.22, 10.76, 12.11], [-4.46, 14.78, 12.11], [-2.43, 3.15, 12.2], [-0.94, 10.85, 12.27], [-3.25, 13.05, 12.27], [-1.62, 1.15, 12.36], [-9.19, 7.93, 13.53], [-4.46, 6.17, 13.6], [-6.62, 5.99, 13.6], [-3.25, 10.19, 13.78], [-4.26, 12.05, 13.85], [1.42, 8.04, 13.85], [-2.43, 5.88, 13.92], [-1.22, 9.9, 14.1], [0.94, 10.08, 14.1], [3.51, 8.14, 14.17], [-9.74, 6.89, 15.34], [-2.43, 3.02, 15.42], [-4.74, 5.22, 15.43], [-3.25, 12.92, 15.5], [-6.9, 5.31, 15.59], [-1.22, 1.29, 15.59], [-0.94, 11.28, 15.68], [-7.7, 7.31, 15.75], [-2.02, 8.76, 15.75], [-4.46, 3.16, 15.84], [-4.86, 8.03, 17.01], [-1.62, 4.16, 17.08], [-5.01, 14.29, 17.08], [0.67, 9.71, 17.25], [-4.26, 6.03, 17.33], [-1.42, 10.04, 17.33], [-3.51, 10.37, 17.4], [-6.9, 7.89, 17.58], [-6.35, 5.8, 17.58], [-3.66, 4.02, 17.65], [-1.22, 0.86, 18.82], [-0.82, 11.33, 18.9], [-3.66, 12.78, 18.91], [-1.9, 8.8, 18.98], [-4.46, 14.78, 19.07], [1.22, 10.76, 19.07], [-8.11, 7.17, 19.16], [-3.78, 6.84, 19.23], [2.43, 9.03, 19.23], [-7.31, 5.17, 19.32], [-3.51, 3.92, 20.49], [-1.62, 10.19, 20.56], [-0.94, 1.97, 20.56], [-6.09, 6.17, 20.73], [1.42, 8.04, 20.81], [-4.26, 12.05, 20.81], [0.41, 9.9, 20.88], [-4.06, 5.88, 21.06], [-4.74, 14.1, 21.06], [-2.17, 12.15, 21.13], [1.64, 10.9, 22.28], [-8.13, 7.04, 22.39], [-1.91, 9.22, 22.35], [2.44, 8.9, 22.44], [-1.21, 1.29, 22.52], [-6.89, 5.31, 22.51], [-3.77, 7.26, 22.62], [-2.0, 3.32, 22.71], [-4.86, 4.73, 22.67], [-4.49, 15.17, 22.8], [-2.03, 12.07, 23.93], [1.24, 8.15, 24.03], [0.63, 10.24, 23.96], [-2.12, 5.74, 24.18], [-1.43, 10.09, 24.23], [-4.24, 5.96, 24.29], [-6.3, 6.37, 24.29], [-4.06, 11.87, 24.65], [-0.66, 1.83, 24.48], [-0.81, 8.1, 24.61], [-6.85, 4.93, 25.64], [-3.64, 7.17, 25.86], [2.13, 8.81, 25.75], [-4.77, 4.64, 25.77], [1.14, 10.64, 25.91], [-4.5, 14.63, 25.96], [-2.48, 3.23, 25.98], [-1.02, 10.87, 26.11], [-3.13, 13.15, 26.13], [-1.7, 1.34, 26.09], [-4.67, 13.49, 37.9], [-7.01, 14.05, 38.13], [-6.13, 11.57, 38.14], [-5.62, 10.14, 36.18], [-4.19, 12.12, 36.13], [-5.15, 14.86, 36.12], [-4.67, 13.49, 34.14], [-7.04, 14.17, 34.13], [-6.08, 11.46, 34.13], [-5.59, 10.14, 32.21], [-4.18, 12.18, 32.16], [-5.16, 14.88, 32.21], [-4.63, 13.61, 30.22], [-7.0, 14.08, 30.22], [-6.1, 11.68, 30.43], [-5.59, 10.37, 28.61], [-4.05, 12.06, 28.62], [-4.83, 14.99, 28.01], [1.01, 9.47, 37.9], [-1.32, 10.04, 38.13], [-0.45, 7.56, 38.14], [0.06, 6.12, 36.18], [1.5, 8.1, 36.13], [0.53, 10.84, 36.12], [1.01, 9.47, 34.14], [-1.36, 10.15, 34.13], [-0.4, 7.45, 34.13], [0.05, 6.11, 32.2], [1.46, 8.13, 32.14], [0.55, 10.78, 32.11], [1.05, 9.42, 30.07], [-1.31, 10.06, 30.14], [-0.44, 7.51, 30.26], [0.06, 5.95, 28.55], [1.63, 7.77, 28.42], [0.83, 10.82, 27.99], [-6.57, 6.79, 37.9], [-8.9, 7.36, 38.13], [-2.34, 12.91, 38.14], [-1.83, 11.48, 36.18], [-6.08, 5.42, 36.13], [-7.05, 8.16, 36.12], [-6.56, 6.79, 34.14], [-8.93, 7.47, 34.13], [-2.3, 12.8, 34.13], [-1.82, 11.48, 32.13], [-6.09, 5.47, 32.11], [-7.01, 8.11, 32.13], [-6.58, 6.83, 30.08], [-8.92, 7.56, 30.07], [-2.28, 12.88, 30.12], [-1.92, 11.32, 28.26], [-6.36, 5.35, 27.82], [-7.16, 8.49, 28.47], [-0.88, 2.77, 37.9], [-3.22, 3.34, 38.13], [3.34, 8.9, 38.14], [3.85, 7.46, 36.18], [-0.4, 1.4, 36.13], [-1.36, 4.14, 36.12], [-0.88, 2.77, 34.14], [-3.25, 3.45, 34.13], [3.39, 8.78, 34.13], [3.83, 7.46, 32.15], [-0.4, 1.41, 32.18], [-1.38, 4.08, 32.13], [-0.96, 2.68, 30.15], [-3.31, 3.45, 30.01], [3.4, 8.66, 30.01], [3.87, 7.03, 28.17], [-0.73, 1.29, 27.95], [-1.54, 4.23, 28.51], [-2.78, 8.13, 37.9], [-5.11, 8.7, 38.13], [-4.24, 6.22, 38.14], [-3.72, 4.78, 36.18], [-2.29, 6.76, 36.13], [-3.26, 9.5, 36.12], [-2.78, 8.13, 34.14], [-5.15, 8.81, 34.13], [-4.19, 6.11, 34.13], [-3.74, 4.77, 32.08], [-2.32, 6.81, 32.13], [-3.22, 9.44, 32.13], [-2.77, 8.11, 30.12], [-5.1, 8.75, 30.26], [-4.23, 6.15, 30.02], [-3.73, 4.93, 28.01], [-2.06, 6.78, 27.95], [-3.51, 9.37, 27.85], [-8.46, 12.15, 37.9], [0.57, 4.68, 38.13], [1.45, 2.2, 38.14], [-9.41, 8.8, 36.18], [-7.97, 10.78, 36.13], [2.42, 5.48, 36.12], [-8.46, 12.15, 34.14], [0.54, 4.79, 34.13], [-9.87, 10.12, 34.13], [-9.38, 8.81, 32.15], [-7.96, 10.82, 32.19], [2.42, 5.45, 32.19], [-8.46, 12.14, 30.25], [0.53, 4.59, 30.38], [1.43, 2.16, 30.2], [-9.38, 9.21, 28.19], [-7.73, 10.93, 28.01], [2.2, 5.22, 27.88]], "largest_force_eV_per_A": 0.055}, "run_times": ["structure search with the learned potential PET-MAD and D3 (348 atoms): 1,069 s on 16 vCPUs (AMD EPYC).", "r²SCAN+rVV10 potentials and edges of a bulk crystal in our DFT code (40 atoms): 10 s on 16 vCPUs (Intel Xeon).", "HSE06 band edges of a bulk crystal in our DFT code (40 atoms): 41 s on 60 vCPUs (AMD EPYC).", "r²SCAN+rVV10 relaxation of a slab in our DFT code, 5 runs (108 to 348 atoms): 58 to 1,416 s each on 16 vCPUs (AMD EPYC).", "r²SCAN+rVV10 single point of a slab in our DFT code, 2 runs (348 atoms): 386 to 748 s each on 60 vCPUs (AMD EPYC, Intel Xeon).", "r²SCAN+rVV10 single point of a slab in our DFT code, 3 runs (108 to 240 atoms): 64 to 381 s each on 16 vCPUs (AMD EPYC)."]}